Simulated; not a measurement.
{"series": "Single impacts of Ar at 50 eV on a rearranged form of bare β-Si₃N₄(0001), aimed at point 1 of an evenly scattered sequence", "what_changes": "the angle from the normal", "about": "These values are gathered from the members' own records, and the series may have further members that aren't given here. A pair of members is compared in the methods that have both. The methods disagree on it if two put it in opposite orders, each by more than any stated margin, and it's otherwise too close to tell if one is within that margin. Signs are counted likewise. A percentage is null where the mean size is within the margin. Agreement between methods doesn't show that they're right.", "quantities": [{"quantity": "the share of its energy that the projectile takes away, in %", "methods_and_checks": ["Each value is from one trajectory of a neutral atom into a slab at rest, by Born–Oppenheimer dynamics in VASP in the functional that is named. It hasn't been checked against measurements. The periodic cells are small, which can change what leaves and the damage. Such cells were tested against much larger ones with Ar, on a learned potential. Where either cell lost an atom off its top, both lost as many in about 70%. The counts of broken bonds differed by 28% of their mean. Bonds are judged by distance."], "members": [{"member": "0°", "note": "In r²SCAN: The Ar is reflected, and keeps 2.82 eV (5.6% of its energy). Nothing else leaves within 298 fs. No bond is left broken or new.", "r²SCAN": 5.6}, {"member": "30°", "note": "In r²SCAN: The Ar is reflected, and keeps 4.96 eV (9.9% of its energy). Nothing else leaves within 440 fs. No bond is left broken or new.", "r²SCAN": 9.9}, {"member": "55°", "note": "In r²SCAN: The Ar is reflected, and keeps 4.29 eV (8.6% of its energy). Nothing else leaves within 554 fs. Once relaxed, atoms of the slab that have moved by over 1 Å: 6 Si and 3 N (the deepest began 1.9 Å beneath the host's top). The furthest move is 2.30 Å. Bonds between its remaining atoms that are broken: 8 Si–N. New ones: 4 Si–N and 1 N–N (1.55 to 1.90 Å).", "r²SCAN": 8.6}, {"member": "75°", "note": "In r²SCAN: The Ar is reflected, and keeps 40.59 eV (81.2% of its energy). Nothing else leaves within 188 fs. No bond is left broken or new.", "r²SCAN": 81.2}]}, {"quantity": "the projectile's greatest depth beneath the host's highest atom, in Å", "methods_and_checks": ["Each value is from one trajectory of a neutral atom into a slab at rest, by Born–Oppenheimer dynamics in VASP in the functional that is named. It hasn't been checked against measurements."], "members": [{"member": "0°", "r²SCAN": 1.11}, {"member": "30°", "r²SCAN": 1.69}, {"member": "55°", "r²SCAN": 0.5}, {"member": "75°", "r²SCAN": -0.9}]}, {"quantity": "the greatest kinetic energy of any of the slab's atoms, in eV", "methods_and_checks": ["Each value is from one trajectory of a neutral atom into a slab at rest, by Born–Oppenheimer dynamics in VASP in the functional that is named. It hasn't been checked against measurements."], "members": [{"member": "0°", "r²SCAN": 14.96}, {"member": "30°", "r²SCAN": 9.65}, {"member": "55°", "r²SCAN": 9.82}, {"member": "75°", "r²SCAN": 2.62}]}, {"quantity": "the potential energy at the step with the greatest force on the projectile, in eV", "methods_and_checks": ["Single points in VASP on structures from one r²SCAN trajectory for each member, counted from the slab at rest and the projectile far away. All the methods share those structures, and what an impact leaves is partly chance, so their agreement doesn't make a jump between members a trend. No such energy has been checked against a measurement."], "members": [{"member": "0°", "r²SCAN": 24.3, "r²SCAN+rVV10": 24.12, "PBEsol": 23.37, "RPBE": 25.0}, {"member": "30°", "r²SCAN": 21.68, "r²SCAN+rVV10": 21.44, "PBEsol": 20.41, "RPBE": 22.11}, {"member": "55°", "r²SCAN": 26.63, "r²SCAN+rVV10": 26.43, "PBEsol": 25.18, "RPBE": 27.02}, {"member": "75°", "r²SCAN": 5.07, "r²SCAN+rVV10": 4.93, "PBEsol": 4.68, "RPBE": 5.39}], "agreement": {"margin": 0.2, "all methods": {"on_each_member's_sign": {"agree": 4, "disagree": 0}, "on_each_pair's_order": {"agree": 6, "disagree": 0}}, "r²SCAN+rVV10 against r²SCAN": {"on_each_member's_sign": {"agree": 4, "disagree": 0}, "on_each_pair's_order": {"agree": 6, "disagree": 0}, "mean_difference": -0.19, "mean_absolute_difference_as_percent_of_the_mean_size": 1.0, "mean_absolute_difference_in_changes_between_members_as_percent_of_their_mean_size": 0.5}, "PBEsol against r²SCAN": {"on_each_member's_sign": {"agree": 4, "disagree": 0}, "on_each_pair's_order": {"agree": 6, "disagree": 0}, "mean_difference": -1.01, "mean_absolute_difference_as_percent_of_the_mean_size": 5.2, "mean_absolute_difference_in_changes_between_members_as_percent_of_their_mean_size": 5.2}, "RPBE against r²SCAN": {"on_each_member's_sign": {"agree": 4, "disagree": 0}, "on_each_pair's_order": {"agree": 6, "disagree": 0}, "mean_difference": 0.46, "mean_absolute_difference_as_percent_of_the_mean_size": 2.4, "mean_absolute_difference_in_changes_between_members_as_percent_of_their_mean_size": 1.8}}}]}